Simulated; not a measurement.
{"formula": "Ce2S5", "space_group": "P4_2/nmc", "property": "relaxed structure and formation energy", "method": {"name": "r²SCAN", "program": "dft", "known_error": "On compounds other than oxides and halides in our tests, it missed measured formation enthalpies by 0.06 eV per atom and volumes by 1.6% on average. Its competing phases and elements may have used any of our builds. Put on one zero, their energies agreed within 0.13 meV per atom in nine of ten, but about one magnetic run in fifty ended in another state."}, "notes": ["A learned potential took the relaxation's first steps, and DFT finished it. No distortion of lower symmetry was looked for, except any that an order of spins or orbitals brings, so the crystal may be unstable against one.", "The hull is built from a list of measured and predicted phases of these elements, in the same method. Most of those were relaxed by a learned potential and then loosely by DFT, which in a few left the potential's cell as it was.", "The states at the Fermi level are averaged over about 0.1 eV.", "A label such as S1 counts that element's sites, in the structure's order.", "The formation energy is relative to fcc Ce and orthorhombic S₈.", "r²SCAN leaves the 4f electron of trivalent Ce at the Fermi level, which can make an insulator a metal. A partly filled 4f shell has several states in r²SCAN, and a calculation can end in one that is up to 0.1 eV per atom above the lowest.", "The moment on Ce is the spin alone, without the orbital moment, which opposes the spin and is usually larger."], "caution": "Some of these results are doubtful; see the notes after them.", "structure": {"origin_choice": 2, "cell": {"a": 5.238, "c": 10.506}, "sites": [["Ce", "4d", 0.25, 0.25, 0.1504], ["S", "2a", 0.75, 0.25, 0.75], ["S", "8g", 0.25, 0.5224, 0.897]], "relaxed_in": "r²SCAN", "before_relaxation": {"source": "a guess, made by putting other elements into another crystal's structure, and relaxing or resizing it with learned potentials", "space_group": "P4_2/nmc", "origin_choice": 2, "cell": {"a": 5.238, "c": 10.308}, "sites": [["Ce", "4d", 0.25, 0.25, 0.1461], ["S", "2a", 0.75, 0.25, 0.75], ["S", "8g", 0.25, 0.5178, 0.896]]}}, "values": {"formation_energy_eV_per_atom": -1.738, "energy_above_hull_meV_per_atom": 43, "cohesive_energy_eV_per_atom": 4.98, "band_gap_eV": 0.0, "states_at_fermi_level_per_eV_per_atom": 0.86, "unenhanced_sommerfeld_coefficient_mJ_per_K2_per_mol_of_atoms": 2.04, "density_g_per_cm3": 5.08, "volume_Å3_per_atom": 20.59, "magnetic_order": "antiferromagnetic", "kind_of_order_is_decided_in_this_method": false, "net_moment_μB_per_formula_unit": 0.0, "dimensions_of_bonding": 3, "is_polar": false, "nearest_neighbours_Å": {"S–S": 2.38, "Ce–S": 2.82}, "neighbours": {"Ce": "10 S at 2.82 to 3.02 Å", "S1": "4 Ce at 2.82 Å", "S2": "1 S at 2.38 Å and 4 Ce (2 at 2.92, 1 at 2.96 and 1 at 3.02 Å)"}, "lowest_mixture_of_other_formulas": [{"formula": "CeS3", "space_group": "P2_1/m", "share_of_atoms": 0.714, "formation_energy_eV_per_atom": -1.567, "structure_is_by_analogy": true}, {"formula": "Ce3S5", "space_group": "Pnma", "share_of_atoms": 0.286, "formation_energy_eV_per_atom": -2.314, "structure_is_by_analogy": true}], "energy_above_that_mixture_meV_per_atom": 43}, "notes_on_the_results": {"notes": ["Through its 10 S, Ce shares faces with 4 Ce, edges with 8 Ce, and corners with 2 Ce.", "Learned potentials relaxed some other structures of this formula and put them higher, and DFT didn't calculate them. The nearest is in space group Cmcm, and is estimated to lie about 155 meV per atom higher.", "The relaxed crystal is itself among the listed phases, one built by analogy with a form of U₂S₅.", "The magnetic order is undecided, since the lowest states are too close to rank with confidence. Only some starts reach its moments, and DFT often gives such a metal moments that the real one lacks, so this one's may not be real."]}, "run_times": {"relaxation_and_ground_state": ["The learned potential PET-MAD, first guess at the structure, which DFT may not use (14 atoms): 11 s on 4 vCPUs (AMD EPYC).", "r²SCAN single point, 9 runs (14 atoms): from 14 s (200 k-points, light settings) to 43 s (192 k-points, spin-polarised, light settings) on 4 vCPUs (Intel Xeon), summing to 4.0 min.", "r²SCAN single point, 10 runs (spin-polarised): from 13 s (28 atoms, 96 k-points, light settings) to 56 s (14 atoms, 300 k-points) on 16 vCPUs, summing to 5.0 min.", "r²SCAN relaxation, 13 runs: from 11 s (14 atoms, 128 k-points, spin-polarised, 5 steps) to 2.3 min (14 atoms, 300 k-points, spin-polarised, 6 steps) on 16 vCPUs (Intel Xeon), summing to 8.0 min.", "r²SCAN single point, 6 runs (spin-polarised): from 2.0 min to 9.2 min (both of those: 14 atoms, 294 k-points) on 16 vCPUs (Intel Xeon), summing to 32 min.", "r²SCAN relaxation, 3 runs (spin-polarised): from 4.4 min (14 atoms, 128 k-points, 5 steps) to 17 min (14 atoms, 128 k-points, 6 steps) on 16 vCPUs (Intel Xeon), summing to 32 min.", "r²SCAN relaxation (28 atoms, 150 k-points, spin-polarised, 7 steps): 11 min on 32 vCPUs (Intel Xeon).", "r²SCAN single point with band energies (14 atoms, 300 k-points, bands at 108 k-points, spin-polarised): 50 s on 16 vCPUs (Intel Xeon).", "Together these used 27 vCPU-hours."]}}